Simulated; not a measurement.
{"series": "Adsorption of the dimethylaminosilanes on α-cristobalite SiO₂(101) with 4.9 F per nm²", "what_changes": "the number of amino groups", "about": "These values are gathered from the members' own records, and the series may have further members that aren't given here. A pair of members is compared in the methods that have both. The methods disagree on it if two put it in opposite orders, each by more than any stated margin, and it's otherwise too close to tell if one is within that margin. Signs are counted likewise. A percentage is null where the mean size is within the margin. Agreement between methods doesn't show that they're right.", "quantities": [{"quantity": "adsorption energy, in eV", "methods_and_checks": ["Plane-wave PAW DFT, with one adsorbate in a periodic slab's cell. A learned potential proposed the poses, r²SCAN+rVV10 relaxed the best, and the other functionals took its lowest structure, which they relaxed again on metals and left as it was elsewhere, so another form may be lower in them. Each value is for the lowest structure found in which the adsorbate stays whole, counted from the clean slab and the free adsorbate, and is negative for binding. A member that reacted in every start, or in effect in its lowest structure, is missing. Reactions weren't searched for and no barrier was calculated, so a member with no remark on a lower product may be only metastable too. Members can also differ in their cell, as each one's coverage shows, and unlike surfaces in their slab's thickness and in how fully they're ended."], "members": [{"member": "SiH4", "note": "0.6 per nm²; no bond to the surface; its class is unchecked against measurements", "r²SCAN+rVV10": -0.2, "rev-vdW-DF2": -0.18, "RPBE-D3": -0.19, "HSE06-D3": -0.24, "ωB97M-V": -0.22}, {"member": "SiH3(NMe2)", "note": "0.6 per nm²; no bond to the surface; its class is unchecked against measurements", "r²SCAN+rVV10": -0.4, "rev-vdW-DF2": -0.33, "RPBE-D3": -0.35, "HSE06-D3": -0.44, "ωB97M-V": -0.42}, {"member": "SiH(NMe2)3", "note": "0.6 per nm²; no bond to the surface; its class is unchecked against measurements", "r²SCAN+rVV10": -0.62, "rev-vdW-DF2": -0.51, "RPBE-D3": -0.55, "HSE06-D3": -0.66, "ωB97M-V": -0.66}], "agreement": {"margin": 0.05, "all methods": {"on_each_member's_sign": {"agree": 3, "disagree": 0}, "on_each_pair's_order": {"agree": 3, "disagree": 0}}, "rev-vdW-DF2 against r²SCAN+rVV10": {"on_each_member's_sign": {"agree": 3, "disagree": 0}, "on_each_pair's_order": {"agree": 3, "disagree": 0}, "mean_difference": 0.0667, "mean_absolute_difference_as_percent_of_the_mean_size": 16.4, "mean_absolute_difference_in_changes_between_members_as_percent_of_their_mean_size": 21.4}, "RPBE-D3 against r²SCAN+rVV10": {"on_each_member's_sign": {"agree": 3, "disagree": 0}, "on_each_pair's_order": {"agree": 3, "disagree": 0}, "mean_difference": 0.0433, "mean_absolute_difference_as_percent_of_the_mean_size": 10.7, "mean_absolute_difference_in_changes_between_members_as_percent_of_their_mean_size": 14.3}, "HSE06-D3 against r²SCAN+rVV10": {"on_each_member's_sign": {"agree": 3, "disagree": 0}, "on_each_pair's_order": {"agree": 3, "disagree": 0}, "mean_difference": -0.04, "mean_absolute_difference_as_percent_of_the_mean_size": 9.8, "mean_absolute_difference_in_changes_between_members_as_percent_of_their_mean_size": 0.0}, "ωB97M-V against r²SCAN+rVV10": {"on_each_member's_sign": {"agree": 3, "disagree": 0}, "on_each_pair's_order": {"agree": 3, "disagree": 0}, "mean_difference": -0.0267, "mean_absolute_difference_as_percent_of_the_mean_size": 6.6, "mean_absolute_difference_in_changes_between_members_as_percent_of_their_mean_size": 4.8}}}]}